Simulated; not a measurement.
{"formula": "Sr6Au(CN2)2N3", "space_group": "P2_12_12", "property": "Bader charges", "method": {"name": "r²SCAN, with Bader's analysis of the density", "program": "our DFT code", "known_error": "In our tests on over 100 crystals, our DFT code's and VASP's mean charges of an element differed by 0.01 e in the median, and by about 0.3 e at most, in perchlorates, where our DFT code's match a calculation with all the electrons."}, "notes": ["Sites are numbered by element in the order of the structure's list, and are given only where an element's atoms differ by 0.05 e or more.", "A Bader charge is not an oxidation state: in a salt it's usually smaller, and in an alloy it also counts how the atoms share the space.", "Our own script averages the atoms' charges, and gives any maximum of the density on a bond between two like atoms of a non-metal or metalloid to those atoms.", "The values leave out spin–orbit coupling.", "The remaining notes are on the crystal's structure and ground state.", "The gap in r²SCAN is typically 20 to 30% too narrow, by our tests."], "values": {"mean_charges_e": {"Sr": 1.48, "Au": -0.25, "C": 1.58, "N": -1.69}, "charges_of_unlike_sites_e": {"Sr1": 1.47, "Sr2": 1.52, "Sr3": 1.46, "N1": -1.98, "N2": -1.62, "N3": -1.64, "N4": -1.65}, "mean_basin_volumes_Å3": {"Sr": 18.4, "Au": 29.2, "C": 6.3, "N": 18.8}}, "structure": {"cell": {"a": 10.068, "b": 14.694, "c": 3.837}, "sites": [["Sr", "4c", 0.0675, 0.3897, 0.4634], ["Sr", "4c", 0.1094, 0.8296, 0.984], ["Sr", "4c", 0.2414, 0.5523, 0.9587], ["Au", "2a", 0, 0, 0.5144], ["C", "4c", 0.2216, 0.2136, 0.661], ["N", "2b", 0, 0.5, 0.9547], ["N", "4c", 0.1253, 0.2377, 0.8349], ["N", "4c", 0.1746, 0.6899, 0.4848], ["N", "4c", 0.1874, 0.9375, 0.5153]], "relaxed_in": "r²SCAN", "starting_structure": "a guess, made by putting other elements into another crystal's structure, and relaxing or resizing it with learned potentials"}, "ground_state": {"method": "r²SCAN", "program": "our DFT code", "energy_above_hull_meV_per_atom": 0, "magnetic_order": "none"}, "run_times": {"this_property": ["Our DFT code, r²SCAN single point with Bader charges (32 atoms, 72 k-points): 26 s on 16 vCPUs (AMD EPYC)."]}}